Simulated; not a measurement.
{"material": "Pmn2₁ AgCd₂GaS₄(110) on P-3m1 ZrS₂(0001)", "family": "junctions of semiconductors and insulators", "design": {"substrate": "ZrS2", "film": "AgCd2GaS4", "fit": 1}, "method": "One abrupt interface between two stoichiometric slabs in vacuum, at 0 K, with the film strained to the substrate. Indices are on the axes of each space group's standard setting. Each crystal was relaxed beforehand in r²SCAN+rVV10 in VASP. The learned potential PET-MAD ranked its faces and endings, and with D3 chose the arrangement, and but for magnetic metals and some other magnets set the film's thinning and inner displacements and each slab's far face, which DFT holds as they are. r²SCAN+rVV10 in our DFT code (PAW, 480 eV, dipole correction) relaxed up to 6 Å on each side of the interface, and the same atoms of each slab alone, for up to three pairs of endings. The values are those of the pair with the highest work of separation less the cost of its two cuts, which is the potential's less what the bare slabs gain in DFT. Band edges are those of the unstrained bulk crystals in HSE06, plus any spin–orbit shift from r²SCAN in VASP, lined up by the atoms' potentials in each slab's middle, and followed to the interface along any field there.", "check_against_measurements": {"summary": "The valence offsets were compared with published measurements on 103 pairs, whatever face was measured, and the conduction offsets on 40, many of them derived from measured gaps. They were 0.91 and 0.93 eV off (root mean square). Half of the valence offsets were within 0.38 eV, but 19 missed by over 1 eV, and the worst by 3.9 eV. Sorted afterwards, those with a face that is said to be made neutral by a partly filled plane, or with a warning of a field, did no better than predicting no change, and those with a gap of over 6 eV were about 1.2 eV off. The work and the dipole are unchecked. About a fifth of the library was added after this comparison: most of its magnets, ordered alloys and semimetals, every crystal of over 24 atoms, and those with Pr, Nd or a noble gas.", "properties": {"valence offset": {"bar": "missed, with a mean error in a change of 0.92 eV, against a bar of 0.35 and 1.76 for predicting no change", "least_change_taken_as_resolved": "0.95 eV"}, "conduction offset": {"bar": "missed, with a mean error in a change of 0.70 eV, against a bar of 0.35 and 1.42 for predicting no change", "least_change_taken_as_resolved": "0.95 eV"}}}, "warnings": ["Nothing tests how far the two crystals would react in time, or whether this interface could be grown. Other faces, endings or oxygen contents can give very different values."], "substrate": {"formula": "ZrS2", "space_group": "P-3m1", "lattice_lengths_A": [3.678, 3.678, 5.856], "face": "(0001)", "cells_in_the_ending": 1, "outer_planes_before_relaxing": "S, Zr at 1.4 Å, S at 2.9 Å", "on_the_relaxed_bare_face": "each element's outermost atom lies at a depth of 0.0 Å for S and 1.4 Å for Zr", "hse06_gap_eV": 1.67, "r2scan_rvv10_gap_without_spin_orbit_coupling_eV": 1.17, "spin_orbit_coupling_included": true, "bare_ionisation_energy_eV": 6.84, "bare_electron_affinity_eV": 5.17}, "film": {"formula": "AgCd2GaS4", "space_group": "Pmn2_1", "lattice_lengths_A": [8.135, 6.902, 6.609], "face": "(110)", "cells_in_the_ending": 1, "outer_planes_before_relaxing": "AgS, CdS at 0.5 Å, CdS at 1.3 Å, GaS at 1.8 Å", "on_the_relaxed_bare_face": "each element's outermost atom lies at a depth of 0.0 Å for S, 0.6 Å for Ag, 0.9 Å for Cd and 1.7 Å for Ga", "note": "The lattice lengths are the unstrained crystal's, and the bare levels the strained film's.", "hse06_gap_eV": 2.23, "r2scan_rvv10_gap_without_spin_orbit_coupling_eV": 1.56, "spin_orbit_coupling_included": true, "bare_ionisation_energy_eV": 6.51, "bare_electron_affinity_eV": 4.29}, "fit": "1 cell of AgCd₂GaS₄(110) on 6 of ZrS₂(0001), with [001] along [1-100], in 70.3 Å² and 152 atoms; the film is strained by +3.4% and −3.6% in the plane and +0.0% along its normal", "values": {"valence_offset_eV": 0.47, "conduction_offset_eV": 1.02, "work_of_separation_J_per_m2": 0.23, "shortest_distance_across_A": 2.82, "interface_dipole_eV": 0.14, "alignment": "staggered (type II), with the lower conduction edge in ZrS₂ and the higher valence edge in AgCd₂GaS₄"}, "standard_errors": {}, "definitions": {"valence_offset_eV": "The film's valence edge less the substrate's.", "conduction_offset_eV": "The film's conduction edge less the substrate's.", "work_of_separation_J_per_m2": "The energy to part the interface into two relaxed slabs, with the film still strained.", "shortest_distance_across_A": "The shortest distance between an atom of the substrate and one of the film.", "interface_dipole_eV": "How far joining raises the film's levels against the substrate's, from where a common vacuum level puts them."}, "search": ["the learned potential PET-MAD, with D3's dispersion, relaxed 32 placings, and has a work of separation of 0.27 J/m² for this one", "ZrS₂ ends, before relaxing and in one cell of its face, in S, Zr at 1.4 Å, S at 2.9 Å", "AgCd₂GaS₄ ends, before relaxing and in one cell of its face, in AgS, CdS at 0.5 Å, CdS at 1.3 Å, GaS at 1.8 Å"], "other_endings": [], "bonding": "shortest distance across 2.82 Å (Ag–S, the film's atom first); contacts within 1.17 times their covalent radii and 0.7 Å of both atoms' shortest: Ag–S 1.4 per nm² at 2.82 Å", "structure": {"cell_A": [[0.0, 6.37, 0.0], [-11.034, 0.0, 0.0], [0.0, 0.0, 61.44]], "symbols": "S Zr S S Zr S S Zr S S Zr S S Zr S S Zr S S Zr S S Zr S S Zr S S Zr S S Zr S S Zr S S Zr S S Zr S S Zr S S Zr S S Zr S S Zr S S Zr S S Zr S S Zr S S Zr S S Zr S S Zr S Ag S Cd S Cd S Ga S S Ga S Cd S Cd S Ag Ag S Cd S Cd S Ga S S Ga S Cd S Cd S Ag Ag S Cd S Cd S Ga S S Ga S Cd S Cd S Ag Ag S Cd S Cd S Ga S S Ga S Cd S Cd S Ag Ag S Cd S Cd S Ga S S Ga S Cd S Cd S Ag", "substrate_atoms": 72, "positions_from_the_learned_potential_A": [[-5.52, 1.05, 6.66], [-7.36, 6.36, 8.1], [-7.36, 2.12, 9.53], [-5.52, 1.06, 12.45], [-7.36, -0.0, 13.89], [-7.36, 2.12, 15.33], [-5.52, 1.06, 18.31], [-7.36, -0.0, 19.75], [-7.36, 2.12, 21.19], [-5.52, 1.06, 24.11], [-7.33, 6.36, 25.58], [-7.32, 2.13, 27.04], [-7.36, 4.24, 6.66], [-9.2, 3.17, 8.1], [-9.19, 5.3, 9.53], [-7.36, 4.25, 12.45], [-9.19, 3.19, 13.89], [-9.19, 5.31, 15.33], [-7.36, 4.25, 18.31], [-9.19, 3.19, 19.75], [-9.19, 5.31, 21.19], [-7.33, 4.24, 24.13], [-9.16, 3.19, 25.57], [-9.16, 5.3, 26.98], [-1.84, 1.05, 6.66], [-3.68, 6.36, 8.1], [-3.68, 2.12, 9.53], [-1.84, 1.06, 12.45], [-3.68, -0.0, 13.89], [-3.68, 2.12, 15.33], [-1.84, 1.06, 18.31], [-3.68, -0.0, 19.75], [-3.68, 2.12, 21.19], [-1.8, 1.05, 24.12], [-3.67, 0.0, 25.52], [-3.66, 2.11, 26.95], [-3.68, 4.24, 6.66], [-5.52, 3.17, 8.1], [-5.52, 5.3, 9.53], [-3.68, 4.25, 12.45], [-5.52, 3.19, 13.89], [-5.52, 5.31, 15.33], [-3.68, 4.25, 18.31], [-5.52, 3.19, 19.75], [-5.52, 5.31, 21.19], [-3.66, 4.24, 24.1], [-5.5, 3.19, 25.56], [-5.48, 5.31, 27.01], [-9.2, 1.05, 6.66], [-0.0, 6.36, 8.1], [-0.0, 2.12, 9.53], [-9.19, 1.06, 12.45], [0.0, 0.0, 13.89], [0.0, 2.12, 15.33], [-9.19, 1.06, 18.31], [0.0, 0.0, 19.75], [0.0, 2.12, 21.19], [-9.17, 1.07, 24.14], [-11.0, 6.36, 25.56], [-11.02, 2.14, 27.01], [-0.0, 4.24, 6.66], [-1.84, 3.17, 8.1], [-1.84, 5.3, 9.53], [0.0, 4.25, 12.45], [-1.84, 3.19, 13.89], [-1.84, 5.31, 15.33], [0.0, 4.25, 18.31], [-1.84, 3.19, 19.75], [-1.84, 5.31, 21.19], [-11.01, 4.25, 24.13], [-1.83, 3.18, 25.53], [-1.84, 5.31, 27.0], [-4.74, 4.97, 54.21], [-5.5, 2.7, 54.78], [-3.42, 1.83, 53.85], [-2.51, 5.97, 54.35], [-8.94, 5.04, 52.92], [-8.96, 2.66, 53.56], [-6.82, 2.08, 53.08], [-6.76, 6.15, 53.09], [-1.86, 3.0, 52.26], [-1.95, 5.25, 52.32], [-10.87, 5.95, 51.71], [-10.6, 2.08, 51.74], [-5.97, 2.72, 51.03], [-5.76, 5.25, 50.93], [-3.36, 5.95, 50.63], [-3.52, 2.13, 50.54], [-9.74, 5.28, 49.54], [-9.91, 2.74, 49.39], [-7.49, 2.05, 49.12], [-7.31, 5.9, 49.02], [-2.65, 5.22, 48.32], [-2.46, 2.69, 48.22], [-0.32, 2.01, 47.78], [-0.36, 6.12, 47.8], [-6.47, 2.96, 47.0], [-6.5, 5.22, 47.0], [-4.36, 5.9, 46.56], [-4.18, 2.05, 46.46], [-10.54, 2.68, 45.76], [-10.4, 5.21, 45.67], [-7.98, 5.9, 45.39], [-8.09, 2.07, 45.25], [-3.32, 5.28, 44.28], [-3.5, 2.74, 44.13], [-1.07, 2.05, 43.86], [-0.9, 5.9, 43.76], [-7.27, 5.22, 43.06], [-7.08, 2.69, 42.96], [-4.94, 2.01, 42.52], [-4.98, 6.12, 42.53], [-0.06, 2.96, 41.74], [-0.09, 5.22, 41.74], [-8.98, 5.9, 41.3], [-8.8, 2.05, 41.2], [-4.12, 2.68, 40.5], [-3.98, 5.21, 40.41], [-1.57, 5.9, 40.13], [-1.68, 2.07, 39.98], [-7.94, 5.28, 39.02], [-8.12, 2.74, 38.87], [-5.69, 2.05, 38.6], [-5.52, 5.9, 38.5], [-0.85, 5.22, 37.8], [-0.67, 2.69, 37.7], [-9.56, 2.01, 37.26], [-9.6, 6.12, 37.27], [-4.68, 2.96, 36.47], [-4.7, 5.22, 36.47], [-2.56, 5.9, 36.04], [-2.39, 2.05, 35.94], [-8.74, 2.68, 35.24], [-8.6, 5.21, 35.15], [-6.18, 5.9, 34.87], [-6.3, 2.07, 34.72], [-1.56, 5.32, 33.7], [-1.71, 2.77, 33.62], [-10.33, 2.08, 33.3], [-10.13, 5.92, 33.3], [-5.51, 5.29, 32.48], [-5.3, 2.76, 32.5], [-3.15, 2.08, 31.96], [-3.22, 6.19, 31.99], [-9.38, 3.01, 31.14], [-9.3, 5.3, 31.24], [-7.17, 5.85, 30.67], [-7.16, 1.91, 31.08], [-2.68, 2.79, 29.92], [-1.79, 5.05, 30.21], [-10.68, 6.04, 29.67], [-0.33, 2.06, 29.8]], "relaxed_positions_A": [[-5.52, 1.05, 6.66], [-7.36, 6.36, 8.1], [-7.36, 2.12, 9.53], [-5.52, 1.06, 12.45], [-7.36, 0.0, 13.89], [-7.36, 2.12, 15.33], [-5.52, 1.06, 18.31], [-7.36, 0.0, 19.75], [-7.36, 2.12, 21.19], [-5.52, 1.05, 24.12], [-7.34, 6.35, 25.58], [-7.33, 2.12, 27.04], [-7.36, 4.24, 6.66], [-9.2, 3.17, 8.1], [-9.19, 5.3, 9.53], [-7.36, 4.25, 12.45], [-9.19, 3.19, 13.89], [-9.19, 5.31, 15.33], [-7.36, 4.25, 18.31], [-9.19, 3.19, 19.75], [-9.19, 5.31, 21.19], [-7.33, 4.23, 24.13], [-9.17, 3.19, 25.59], [-9.16, 5.29, 26.99], [-1.84, 1.05, 6.66], [-3.68, 6.36, 8.1], [-3.68, 2.12, 9.53], [-1.84, 1.06, 12.45], [-3.68, 0.0, 13.89], [-3.68, 2.12, 15.33], [-1.84, 1.06, 18.31], [-3.68, 0.0, 19.75], [-3.68, 2.12, 21.19], [-1.8, 1.05, 24.12], [-3.67, -0.0, 25.54], [-3.66, 2.11, 26.96], [-3.68, 4.24, 6.66], [-5.52, 3.17, 8.1], [-5.52, 5.3, 9.53], [-3.68, 4.25, 12.45], [-5.52, 3.19, 13.89], [-5.52, 5.31, 15.33], [-3.68, 4.25, 18.31], [-5.52, 3.19, 19.75], [-5.52, 5.31, 21.19], [-3.67, 4.24, 24.11], [-5.5, 3.18, 25.57], [-5.48, 5.3, 27.01], [-9.2, 1.05, 6.66], [-0.0, 6.36, 8.1], [-0.0, 2.12, 9.53], [-9.19, 1.06, 12.45], [0.0, 0.0, 13.89], [0.0, 2.12, 15.33], [-9.19, 1.06, 18.31], [0.0, 0.0, 19.75], [0.0, 2.12, 21.19], [-9.17, 1.06, 24.14], [-11.0, 6.36, 25.56], [-11.03, 2.13, 27.02], [-0.0, 4.24, 6.66], [-1.84, 3.17, 8.1], [-1.84, 5.3, 9.53], [0.0, 4.25, 12.45], [-1.84, 3.19, 13.89], [-1.84, 5.31, 15.33], [0.0, 4.25, 18.31], [-1.84, 3.19, 19.75], [-1.84, 5.31, 21.19], [-11.01, 4.24, 24.13], [-1.83, 3.18, 25.54], [-1.84, 5.3, 27.0], [-4.75, 5.0, 54.22], [-5.51, 2.73, 54.79], [-3.43, 1.87, 53.86], [-2.52, 6.0, 54.36], [-8.95, 5.07, 52.94], [-8.97, 2.7, 53.57], [-6.83, 2.11, 53.09], [-6.77, 6.18, 53.1], [-1.87, 3.03, 52.27], [-1.96, 5.29, 52.33], [-10.88, 5.99, 51.72], [-10.61, 2.12, 51.75], [-5.98, 2.75, 51.04], [-5.77, 5.29, 50.94], [-3.37, 5.98, 50.64], [-3.53, 2.16, 50.55], [-9.75, 5.31, 49.55], [-9.92, 2.77, 49.4], [-7.5, 2.09, 49.13], [-7.32, 5.93, 49.03], [-2.66, 5.25, 48.34], [-2.48, 2.72, 48.24], [-0.33, 2.05, 47.79], [-0.37, 6.15, 47.81], [-6.48, 2.99, 47.01], [-6.51, 5.25, 47.01], [-4.37, 5.93, 46.57], [-4.19, 2.08, 46.47], [-10.55, 2.71, 45.77], [-10.41, 5.24, 45.68], [-7.99, 5.93, 45.4], [-8.1, 2.1, 45.26], [-3.34, 5.31, 44.29], [-3.51, 2.77, 44.14], [-1.08, 2.09, 43.87], [-0.91, 5.93, 43.77], [-7.28, 5.25, 43.07], [-7.09, 2.72, 42.97], [-4.95, 2.05, 42.53], [-4.99, 6.15, 42.55], [-0.07, 2.99, 41.75], [-0.1, 5.25, 41.75], [-8.99, 5.93, 41.31], [-8.81, 2.08, 41.21], [-4.13, 2.71, 40.51], [-3.99, 5.24, 40.42], [-1.58, 5.93, 40.14], [-1.69, 2.1, 40.0], [-7.95, 5.31, 39.03], [-8.13, 2.77, 38.88], [-5.7, 2.09, 38.61], [-5.53, 5.93, 38.51], [-0.86, 5.25, 37.81], [-0.68, 2.72, 37.71], [-9.57, 2.05, 37.27], [-9.61, 6.15, 37.28], [-4.69, 2.99, 36.49], [-4.71, 5.25, 36.49], [-2.57, 5.93, 36.05], [-2.4, 2.08, 35.95], [-8.75, 2.71, 35.25], [-8.61, 5.24, 35.16], [-6.19, 5.93, 34.88], [-6.31, 2.1, 34.73], [-1.57, 5.35, 33.73], [-1.71, 2.8, 33.62], [-10.33, 2.1, 33.34], [-10.14, 5.93, 33.29], [-5.53, 5.3, 32.52], [-5.29, 2.78, 32.51], [-3.15, 2.09, 31.98], [-3.24, 6.2, 32.01], [-9.36, 3.0, 31.15], [-9.3, 5.3, 31.25], [-7.17, 5.87, 30.67], [-7.16, 1.9, 31.15], [-2.65, 2.8, 29.93], [-1.79, 5.06, 30.32], [-10.69, 6.01, 29.66], [-0.3, 2.04, 29.82]], "largest_force_eV_per_A": 0.045}, "run_times": ["structure search with the learned potential PET-MAD and D3 (152 atoms): 187 s on 16 vCPUs (AMD EPYC).", "r²SCAN+rVV10 potentials and edges of a bulk crystal in our DFT code, 2 runs (3 to 16 atoms): 10 to 11 s each on 16 vCPUs (AMD EPYC, Intel Xeon).", "HSE06 band edges of a bulk crystal in our DFT code, 2 runs (3 to 16 atoms): 8 to 14 s each on 16 vCPUs (AMD EPYC).", "r²SCAN+rVV10 relaxation of a slab in our DFT code, 3 runs (72 to 152 atoms): 37 to 472 s each on 16 vCPUs (Intel Xeon).", "r²SCAN+rVV10 single point of a slab in our DFT code, 3 runs (72 to 152 atoms): 34 to 267 s each on 16 vCPUs (Intel Xeon)."]}